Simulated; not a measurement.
{"formula": "Y4Ge3S12", "space_group": "R3c", "property": "orbital make-up of the electronic states", "method": {"name": "r²SCAN, with Löwdin's projections of the states", "program": "our DFT code", "known_error": "In our tests on 61 crystals, our DFT code and VASP agreed within 0.05 eV on a centre and 1 point on a share nine times in ten, but another choice of orbitals often changes a share by 10 to 60% of itself, and typically moves a centre by 0.1 eV, or by 0.3 for an early metal's d and 0.7 for a metal's p."}, "notes": ["Our DFT code projects the states on free atoms' orbitals, made orthogonal by Löwdin's method, and our own script averages over energy, so counts and shares are approximate.", "A shell's centre is the mean energy of the middle 80% of its filled states, over all its element's atoms, and its marks are the means around their 10% and 90% points. Its count includes its share of the bonds, so a formally empty shell has one too.", "Energies are from the valence-band top, and states are counted down to −17 eV. A shell may have gaps between its marks, so its centre is a mean and needn't be a level. Weight in a distant band can pull a mark far out, and the centre too.", "The shares of the highest filled and the lowest empty state are means over any states that are degenerate with them. Those within 0.3 eV can differ, since a flatter band nearby can outweigh that state.", "The rest of the states lies in shells that aren't named, such as most elements' outer s, or in no orbital, as between the atoms. Most metals' empty p shells aren't projected on, so their neighbours' counts and shares take in part of that weight.", "The d shell of Y is wide enough to take in part of the neighbours' states, so its weight in the filled states can be too high.", "The remaining notes are on the crystal's structure and ground state.", "The gap in r²SCAN is typically 20 to 30% too narrow, by our tests."], "values": {"filled_shells": {"Y 4d": {"electrons_per_atom": 1.7, "centre_eV": null, "lower_mark_eV": null, "upper_mark_eV": -1.0}, "Ge 4s": {"electrons_per_atom": 1.2, "centre_eV": -10.01, "lower_mark_eV": -14.1, "upper_mark_eV": -6.2}, "Ge 4p": {"electrons_per_atom": 2.2, "centre_eV": null, "lower_mark_eV": null, "upper_mark_eV": -2.4}, "S 3p": {"electrons_per_atom": 4.7, "centre_eV": -2.33, "lower_mark_eV": -5.0, "upper_mark_eV": -0.6}}, "shares_within_0.3_eV_of_the_valence_band_top_percent": {"S 3p": 93, "Y 4d": 3, "Ge 4p": 1, "the rest": 3}, "shares_within_0.3_eV_of_the_conduction_band_bottom_percent": {"Y 4d": 37, "S 3p": 27, "Ge 4s": 20, "Ge 4p": 4, "the rest": 12}, "shares_of_the_highest_filled_state_percent": {"S 3p": 95, "Y 4d": 2, "the rest": 2}, "shares_of_the_lowest_empty_state_percent": {"Y 4d": 47, "S 3p": 21, "Ge 4s": 13, "Ge 4p": 6, "the rest": 13}}, "structure": {"cell": {"a": 19.19, "c": 7.752}, "sites": [["Y", "6a", 0, 0, 0], ["Y", "18b", 0.0091, 0.2365, 0.2221], ["Ge", "18b", 0.1469, 0.4684, 0.3363], ["S", "18b", 0.0635, 0.3921, 0.5418], ["S", "18b", 0.0901, 0.204, 0.5092], ["S", "18b", 0.1221, 0.0566, 0.2493], ["S", "18b", 0.1494, 0.3791, 0.1628]], "relaxed_in": "r²SCAN", "starting_structure": "a guess, made by putting other elements into another crystal's structure, and relaxing or resizing it with learned potentials"}, "ground_state": {"method": "r²SCAN", "program": "our DFT code", "energy_above_hull_meV_per_atom": 20, "magnetic_order": "none"}, "notes_on_the_results": {"notes": ["Part of Y 4d lies far down, among the s bands, which pull its lower mark down to −11.8 eV, and can pull its centre too, which comes out at −3.49 eV, so neither is given as a value.", "Part of Ge 4p lies far down, among the s bands, which pull its lower mark down to −12.5 eV, and can pull its centre too, which comes out at −6.47 eV, so neither is given as a value."]}, "run_times": {"this_property": ["Our DFT code, r²SCAN single point with density of states (38 atoms, 4×4×4 k-mesh, 8×8×8 k-mesh for the density of states): 3.5 min on 16 vCPUs (AMD EPYC)."]}}